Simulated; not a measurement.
{"material": "P2₁ HfZrO₄(001) [ferroelectric hafnia (100)] on R-3m Sb₂Te₃(0001)", "family": "junctions of semiconductors and insulators", "design": {"substrate": "Sb2Te3", "film": "HfZrO4 P2_1", "fit": 1}, "method": "One abrupt interface between two stoichiometric slabs in vacuum, at 0 K, with the film strained to the substrate. Indices are on the axes of each space group's standard setting. Each crystal was relaxed beforehand in r²SCAN+rVV10 in VASP. The learned potential PET-MAD ranked its faces and endings, and with D3 chose the arrangement, and but for magnetic metals and some other magnets set the film's thinning and inner displacements and each slab's far face, which DFT holds as they are. r²SCAN+rVV10 in our DFT code (PAW, 480 eV, dipole correction) relaxed up to 6 Å on each side of the interface, and the same atoms of each slab alone, for up to three pairs of endings. The values are those of the pair with the highest work of separation less the cost of its two cuts, which is the potential's less what the bare slabs gain in DFT. Band edges are those of the unstrained bulk crystals in HSE06, plus any spin–orbit shift, lined up by the atoms' potentials in each slab's middle, and followed to the interface along any field there. The spin–orbit shifts of Sb₂Te₃ are HSE06's own, on that build. They're how far the whole zone's edges move, against the mean potential, when the coupling is turned on. The spin–orbit shifts of HfZrO₄ are from r²SCAN in VASP.", "check_against_measurements": {"summary": "The valence offsets were compared with published measurements on 103 pairs, whatever face was measured, and the conduction offsets on 40, many of them derived from measured gaps. They were 0.91 and 0.93 eV off (root mean square). Half of the valence offsets were within 0.38 eV, but 19 missed by over 1 eV, and the worst by 3.9 eV. Sorted afterwards, those with a face that is said to be made neutral by a partly filled plane, or with a warning of a field, did no better than predicting no change, and those with a gap of over 6 eV were about 1.2 eV off. The work and the dipole are unchecked. About a fifth of the library was added after this comparison: most of its magnets, ordered alloys and semimetals, every crystal of over 24 atoms, and those with Pr, Nd or a noble gas.", "properties": {"valence offset": {"bar": "missed, with a mean error in a change of 0.92 eV, against a bar of 0.35 and 1.76 for predicting no change", "least_change_taken_as_resolved": "0.95 eV"}, "conduction offset": {"bar": "missed, with a mean error in a change of 0.70 eV, against a bar of 0.35 and 1.42 for predicting no change", "least_change_taken_as_resolved": "0.95 eV"}}}, "known_limit": "Our DFT code often warns that a k-mesh, which is shifted off Γ, lacks the crystal's symmetry. For 107 bulk crystals with that warning, the HSE06 gaps were within 0.1 eV of VASP's. Its effect on the slabs is untested.", "warnings": ["Under this face, HfZrO₄'s ordered cell has planes with unlike shares of Hf and Zr, where a random alloy's are alike. So its bare levels and the values belong to this ordering and ending, and needn't be the alloy's.", "HfZrO₄ is a small ordered cell, which stands for a crystal whose mixed atoms are usually disordered. Its gap and band edges may differ from a random one's by a few tenths of an eV.", "Nothing tests how far the two crystals would react in time, or whether this interface could be grown. Other faces, endings or oxygen contents can give very different values."], "caution": "Some of these results are doubtful; see the notes after them.", "substrate": {"formula": "Sb2Te3", "space_group": "R-3m", "lattice_lengths_A": [4.282, 4.282, 31.137], "face": "(0001)", "cells_in_the_ending": 1, "outer_planes_before_relaxing": "Te, Sb at 1.7 Å", "on_the_relaxed_bare_face": "each element's outermost atom lies at a depth of 0.0 Å for Te and 1.7 Å for Sb", "hse06_gap_eV": null, "r2scan_rvv10_gap_without_spin_orbit_coupling_eV": 0.32, "spin_orbit_coupling_included": true, "bare_ionisation_energy_eV": null, "bare_electron_affinity_eV": null}, "film": {"formula": "HfZrO4", "space_group": "P2_1", "lattice_lengths_A": [5.039, 5.06, 5.247], "face": "(001)", "cells_in_the_ending": 1, "outer_planes_before_relaxing": "O, O at 0.5 Å, Hf at 1.0 Å, Hf at 1.4 Å (the cut goes through a plane of O₂, and leaves it partly filled, with O)", "on_the_relaxed_bare_face": "each element's outermost atom lies at a depth of 0.0 Å for O, 1.0 Å for Hf and 3.5 Å for Zr", "note": "The lattice lengths are the unstrained crystal's, and the bare levels the strained film's.", "hse06_gap_eV": 5.7, "r2scan_rvv10_gap_without_spin_orbit_coupling_eV": 4.6, "spin_orbit_coupling_included": true, "bare_ionisation_energy_eV": 8.87, "bare_electron_affinity_eV": 3.17}, "fit": "3 cells of HfZrO₄(001) on 5 of Sb₂Te₃(0001), with [110] along [10-10], in 79.4 Å² and 219 atoms; the film is strained by +3.9% and −0.1% in the plane and −1.1% along its normal", "values": {"valence_offset_eV": null, "conduction_offset_eV": null, "work_of_separation_J_per_m2": 0.33, "shortest_distance_across_A": 3.16, "interface_dipole_eV": 0.21, "alignment": null}, "standard_errors": {}, "definitions": {"valence_offset_eV": "The film's valence edge less the substrate's.", "conduction_offset_eV": "The film's conduction edge less the substrate's.", "work_of_separation_J_per_m2": "The energy to part the interface into two relaxed slabs, with the film still strained.", "shortest_distance_across_A": "The shortest distance between an atom of the substrate and one of the film.", "interface_dipole_eV": "How far joining raises the film's levels against the substrate's, from where a common vacuum level puts them."}, "search": ["the learned potential PET-MAD, with D3's dispersion, relaxed 32 placings of 2 pairs of endings, and has a work of separation of 0.35 J/m² for this one", "Sb₂Te₃ ends, before relaxing and in one cell of its face, in Te, Sb at 1.7 Å", "HfZrO₄ ends, before relaxing and in one cell of its face, in O, O at 0.5 Å, Hf at 1.0 Å, Hf at 1.4 Å (the cut goes through a plane of O₂, and leaves it partly filled, with O)", "HfZrO₄'s indices are on its ordered cell's axes, and its (001) is the (100) face of its parent ferroelectric hafnia", "HfZrO₄ is chiral, and the search may have laid it in either hand"], "other_endings": null, "bonding": "shortest distance across 3.16 Å (O–Te, the film's atom first); contacts within 1.17 times their covalent radii and 0.7 Å of both atoms' shortest: none", "structure": {"cell_A": [[0.0, 7.417, 0.0], [-10.705, -3.708, 0.0], [0.0, 0.0, 64.0]], "symbols": "Te Sb Te Sb Te Te Sb Te Sb Te Te Sb Te Sb Te Te Sb Te Sb Te Te Sb Te Sb Te Te Sb Te Sb Te Te Sb Te Sb Te Te Sb Te Sb Te Te Sb Te Sb Te Te Sb Te Sb Te Te Sb Te Sb Te Te Sb Te Sb Te Te Sb Te Sb Te Te Sb Te Sb Te Te Sb Te Sb Te O O Zr Zr O O O O Hf Hf O O O O Zr Zr O O O O Hf Hf O O O O Zr Zr O O O O Hf Hf O O O O Zr Zr O O O O Hf Hf O O O O Zr Zr O O O O Hf Hf O O O O Zr Zr O O O O Hf Hf O O O O Zr Zr O O O O Hf Hf O O O O Zr Zr O O O O Hf Hf O O O O Zr Zr O O O O Hf Hf O O O O Zr Zr O O O O Hf Hf O O O O Zr Zr O O O O Hf Hf O O O O Zr Zr O O O O Hf Hf O O", "substrate_atoms": 75, "positions_from_the_learned_potential_A": [[-8.56, 0.0, 6.56], [-6.42, 1.24, 8.25], [-8.56, 2.47, 10.22], [-6.42, 3.71, 12.19], [-6.42, 1.24, 13.89], [-8.56, 2.47, 16.92], [-8.56, 0.0, 18.62], [-6.42, 1.24, 20.6], [-8.56, 2.47, 22.57], [-6.42, 3.71, 24.27], [-6.42, 1.24, 27.3], [-8.56, 2.47, 29.0], [-8.57, 0.0, 30.94], [-6.41, 1.22, 32.94], [-8.6, 2.49, 34.64], [-4.28, 0.0, 6.56], [-2.14, 1.24, 8.25], [-4.28, 2.47, 10.22], [-2.14, 3.71, 12.19], [-2.14, 1.24, 13.89], [-4.28, 2.47, 16.92], [-4.28, 0.0, 18.62], [-2.14, 1.24, 20.6], [-4.28, 2.47, 22.57], [-2.14, 3.71, 24.27], [-2.14, 1.24, 27.3], [-4.28, 2.47, 29.0], [-4.29, 0.01, 30.97], [-2.15, 1.23, 32.92], [-4.3, 2.45, 34.6], [-6.42, 3.71, 6.56], [-4.28, 4.95, 8.25], [-6.42, -1.23, 10.22], [-4.28, -0.0, 12.19], [-4.28, 4.94, 13.89], [-6.42, -1.24, 16.92], [-6.42, 3.71, 18.62], [-4.28, 4.94, 20.6], [-6.42, -1.24, 22.57], [-4.28, -0.0, 24.27], [-4.28, 4.94, 27.3], [-6.42, -1.24, 29.0], [-6.43, 3.71, 30.95], [-4.3, 4.93, 32.98], [-6.38, -1.24, 34.63], [-10.7, 3.71, 6.56], [-8.56, -2.47, 8.25], [-10.7, -1.23, 10.22], [-8.56, -0.0, 12.19], [-8.56, -2.47, 13.89], [-10.71, -1.24, 16.92], [-10.71, -3.71, 18.62], [-8.56, -2.47, 20.6], [-0.0, 2.47, 22.57], [-8.56, -0.0, 24.27], [-8.56, -2.47, 27.3], [-10.71, -1.24, 29.0], [-10.7, -3.69, 30.96], [-8.59, -2.49, 32.93], [-10.69, -1.22, 34.6], [-2.14, 3.71, 6.56], [-10.7, 1.24, 8.25], [-2.14, 6.18, 10.22], [-0.0, 7.42, 12.19], [-0.0, 4.94, 13.89], [-2.14, 6.18, 16.92], [-2.14, 3.71, 18.62], [-0.0, 4.94, 20.6], [-2.14, 6.18, 22.57], [-0.0, 7.42, 24.27], [-10.71, 1.24, 27.3], [-2.14, 6.18, 29.0], [-2.14, 3.69, 30.95], [-10.7, 1.23, 32.97], [-2.15, 6.15, 34.64], [-1.98, 6.14, 57.44], [-1.96, 2.55, 57.3], [-3.82, 2.48, 56.46], [-0.18, 2.47, 56.38], [-3.48, 0.66, 55.67], [-3.79, 4.28, 55.44], [-5.52, 2.39, 54.86], [-1.72, 2.58, 54.59], [-2.0, 0.56, 53.98], [-2.06, 4.38, 53.69], [-3.7, 1.16, 53.07], [-0.37, 0.76, 52.71], [-2.14, 6.31, 52.36], [-1.91, 3.12, 51.92], [-3.87, 2.5, 51.36], [-0.21, 2.38, 51.05], [-3.23, 0.74, 50.5], [-3.71, 4.19, 50.0], [-5.49, 2.33, 49.8], [-1.47, 2.59, 49.31], [-1.98, 0.52, 48.78], [-2.09, 4.36, 48.46], [-3.69, 1.23, 47.91], [-0.38, 0.75, 47.42], [-2.16, 6.31, 47.24], [-1.91, 3.12, 46.73], [-3.87, 2.5, 46.17], [-0.21, 2.38, 45.86], [-3.23, 0.74, 45.31], [-3.71, 4.19, 44.81], [-5.49, 2.33, 44.61], [-1.47, 2.59, 44.12], [-1.99, 0.52, 43.59], [-2.09, 4.37, 43.27], [-3.69, 1.23, 42.72], [-0.37, 0.76, 42.27], [-2.15, 6.29, 41.94], [-1.94, 3.05, 41.55], [-3.83, 2.49, 40.94], [-0.23, 2.37, 40.68], [-3.46, 0.68, 40.05], [-3.84, 4.23, 39.74], [-5.64, 2.36, 39.13], [-1.84, 2.5, 38.94], [-2.09, 0.58, 38.3], [-2.18, 4.3, 38.15], [-3.87, 0.64, 37.36], [-0.36, 0.52, 37.18], [-9.12, -1.28, 57.44], [-9.1, 2.55, 57.3], [-0.25, 6.19, 56.46], [-7.32, 2.47, 56.38], [-10.61, 0.66, 55.67], [-0.22, 0.58, 55.44], [-1.95, 6.1, 54.86], [-8.86, 2.58, 54.59], [-9.14, 0.56, 53.98], [-9.19, -3.04, 53.69], [-0.13, 4.87, 53.07], [-7.5, 0.76, 52.71], [-9.28, -1.1, 52.36], [-9.04, 3.12, 51.92], [-0.3, 6.21, 51.36], [-7.35, 2.38, 51.05], [-10.36, 0.74, 50.5], [-0.14, 0.48, 50.0], [-1.92, 6.04, 49.8], [-8.61, 2.59, 49.31], [-9.12, 0.52, 48.78], [-9.22, -3.05, 48.46], [-0.12, 4.94, 47.91], [-7.52, 0.75, 47.42], [-9.3, -1.11, 47.24], [-9.04, 3.12, 46.73], [-0.3, 6.21, 46.17], [-7.35, 2.38, 45.86], [-10.37, 0.74, 45.31], [-0.14, 0.48, 44.81], [-1.92, 6.04, 44.61], [-8.61, 2.59, 44.12], [-9.12, 0.52, 43.59], [-9.22, -3.05, 43.27], [-0.12, 4.94, 42.72], [-7.51, 0.76, 42.27], [-9.28, -1.13, 41.93], [-9.07, 3.05, 41.56], [-0.27, 6.2, 40.94], [-7.37, 2.37, 40.69], [-10.6, 0.68, 40.05], [-0.27, 0.52, 39.74], [-2.07, 6.07, 39.16], [-8.97, 2.5, 38.97], [-9.23, 0.59, 38.31], [-9.32, -3.14, 38.14], [-0.29, 4.38, 37.36], [-7.5, 0.54, 37.18], [-5.55, 2.43, 57.44], [-5.53, -1.16, 57.3], [-7.39, -1.23, 56.46], [-3.75, -1.24, 56.38], [-7.04, 4.36, 55.67], [-7.36, 0.58, 55.44], [-9.09, -1.31, 54.86], [-5.29, -1.13, 54.59], [-5.57, 4.27, 53.98], [-5.63, 0.67, 53.69], [-7.27, 4.87, 53.07], [-3.94, 4.47, 52.71], [-5.71, 2.61, 52.36], [-5.47, -0.59, 51.92], [-7.44, -1.2, 51.36], [-3.78, 6.09, 51.05], [-6.8, 4.45, 50.5], [-7.28, 0.48, 50.0], [-9.06, -1.38, 49.8], [-5.04, -1.12, 49.31], [-5.55, 4.23, 48.78], [-5.66, 0.66, 48.46], [-7.26, -2.48, 47.91], [-3.95, 4.46, 47.42], [-5.73, 2.6, 47.24], [-5.47, -0.58, 46.73], [-7.44, -1.2, 46.17], [-3.78, 6.09, 45.86], [-6.8, 4.45, 45.31], [-7.28, 0.48, 44.81], [-9.06, -1.38, 44.61], [-5.04, -1.12, 44.12], [-5.55, 4.23, 43.59], [-5.66, 0.66, 43.27], [-7.26, -2.48, 42.72], [-3.94, 4.47, 42.27], [-5.71, 2.58, 41.93], [-5.5, -0.65, 41.56], [-7.4, -1.22, 40.94], [-3.8, 6.08, 40.69], [-7.03, 4.38, 40.06], [-7.41, 0.52, 39.74], [-9.22, -1.35, 39.13], [-5.41, -1.21, 38.97], [-5.66, 4.3, 38.31], [-5.76, 0.57, 38.15], [-7.43, 4.36, 37.36], [-3.92, 4.27, 37.18]], "relaxed_positions_A": [[-8.56, 0.0, 6.56], [-6.42, 1.24, 8.25], [-8.56, 2.47, 10.22], [-6.42, 3.71, 12.19], [-6.42, 1.24, 13.89], [-8.56, 2.47, 16.92], [-8.56, 0.0, 18.62], [-6.42, 1.24, 20.6], [-8.56, 2.47, 22.57], [-6.42, 3.71, 24.27], [-6.42, 1.24, 27.3], [-8.56, 2.47, 29.0], [-8.58, -0.01, 30.96], [-6.4, 1.19, 32.95], [-8.6, 2.48, 34.68], [-4.28, 0.0, 6.56], [-2.14, 1.24, 8.25], [-4.28, 2.47, 10.22], [-2.14, 3.71, 12.19], [-2.14, 1.24, 13.89], [-4.28, 2.47, 16.92], [-4.28, 0.0, 18.62], [-2.14, 1.24, 20.6], [-4.28, 2.47, 22.57], [-2.14, 3.71, 24.27], [-2.14, 1.24, 27.3], [-4.28, 2.47, 29.0], [-4.28, 0.0, 31.01], [-2.14, 1.21, 32.93], [-4.33, 2.43, 34.63], [-6.42, 3.71, 6.56], [-4.28, 4.95, 8.25], [-6.42, -1.23, 10.22], [-4.28, 0.0, 12.19], [-4.28, 4.94, 13.89], [-6.42, -1.24, 16.92], [-6.42, 3.71, 18.62], [-4.28, 4.94, 20.6], [-6.42, -1.24, 22.57], [-4.28, 0.0, 24.27], [-4.28, 4.94, 27.3], [-6.42, -1.24, 29.0], [-6.42, 3.7, 30.97], [-4.29, 4.91, 33.02], [-6.36, -1.26, 34.67], [-10.7, 3.71, 6.56], [-8.56, -2.47, 8.25], [-10.7, -1.23, 10.22], [-8.56, 0.0, 12.19], [-8.56, -2.47, 13.89], [-10.71, -1.24, 16.92], [-10.71, -3.71, 18.62], [-8.56, -2.47, 20.6], [0.0, 2.47, 22.57], [-8.56, 0.0, 24.27], [-8.56, -2.47, 27.3], [-10.71, -1.24, 29.0], [-10.7, -3.7, 31.0], [-8.59, -2.51, 32.95], [-10.67, -1.24, 34.65], [-2.14, 3.71, 6.56], [-10.7, 1.24, 8.25], [-2.14, 6.18, 10.22], [0.0, 7.42, 12.19], [0.0, 4.94, 13.89], [-2.14, 6.18, 16.92], [-2.14, 3.71, 18.62], [0.0, 4.94, 20.6], [-2.14, 6.18, 22.57], [0.0, 7.42, 24.27], [-10.71, 1.24, 27.3], [-2.14, 6.18, 29.0], [-2.13, 3.68, 30.98], [-10.69, 1.21, 33.03], [-2.14, 6.13, 34.7], [-2.0, 6.12, 57.41], [-1.98, 2.54, 57.27], [-3.84, 2.47, 56.42], [-0.2, 2.46, 56.34], [-3.49, 0.64, 55.64], [-3.8, 4.27, 55.41], [-5.54, 2.38, 54.83], [-1.74, 2.57, 54.56], [-2.02, 0.55, 53.95], [-2.07, 4.36, 53.66], [-3.72, 1.14, 53.04], [-0.39, 0.75, 52.68], [-2.16, 6.3, 52.33], [-1.92, 3.11, 51.89], [-3.89, 2.49, 51.32], [-0.23, 2.37, 51.01], [-3.25, 0.73, 50.47], [-3.73, 4.18, 49.97], [-5.51, 2.32, 49.77], [-1.49, 2.58, 49.28], [-2.0, 0.51, 48.75], [-2.1, 4.35, 48.43], [-3.7, 1.22, 47.87], [-0.4, 0.74, 47.39], [-2.18, 6.3, 47.2], [-1.92, 3.11, 46.7], [-3.89, 2.49, 46.13], [-0.23, 2.37, 45.82], [-3.25, 0.73, 45.28], [-3.73, 4.18, 44.78], [-5.51, 2.32, 44.58], [-1.49, 2.58, 44.09], [-2.0, 0.51, 43.56], [-2.1, 4.35, 43.24], [-3.71, 1.22, 42.68], [-0.4, 0.75, 42.25], [-2.16, 6.28, 41.92], [-1.95, 3.06, 41.53], [-3.85, 2.49, 40.89], [-0.25, 2.38, 40.64], [-3.44, 0.68, 40.05], [-3.83, 4.23, 39.73], [-5.63, 2.36, 39.12], [-1.83, 2.5, 38.92], [-2.08, 0.58, 38.27], [-2.18, 4.3, 38.12], [-3.86, 0.63, 37.37], [-0.36, 0.51, 37.17], [-9.14, -1.29, 57.41], [-9.11, 2.54, 57.27], [-0.27, 6.17, 56.42], [-7.34, 2.46, 56.34], [-10.63, 0.64, 55.64], [-0.24, 0.56, 55.41], [-1.97, 6.09, 54.83], [-8.88, 2.57, 54.56], [-9.15, 0.55, 53.95], [-9.21, -3.05, 53.66], [-0.15, 4.85, 53.04], [-7.52, 0.75, 52.68], [-9.3, -1.12, 52.33], [-9.06, 3.11, 51.89], [-0.32, 6.2, 51.32], [-7.36, 2.37, 51.01], [-10.38, 0.73, 50.47], [-0.16, 0.47, 49.97], [-1.94, 6.03, 49.77], [-8.62, 2.58, 49.28], [-9.14, 0.51, 48.75], [-9.24, -3.06, 48.43], [-0.14, 4.92, 47.87], [-7.54, 0.74, 47.39], [-9.32, -1.12, 47.2], [-9.06, 3.11, 46.7], [-0.32, 6.2, 46.13], [-7.36, 2.37, 45.82], [-10.38, 0.73, 45.28], [-0.16, 0.47, 44.78], [-1.94, 6.03, 44.58], [-8.62, 2.58, 44.09], [-9.14, 0.51, 43.56], [-9.24, -3.06, 43.24], [-0.14, 4.93, 42.68], [-7.53, 0.75, 42.25], [-9.3, -1.14, 41.91], [-9.09, 3.06, 41.54], [-0.29, 6.2, 40.9], [-7.39, 2.38, 40.65], [-10.58, 0.67, 40.05], [-0.26, 0.52, 39.72], [-2.06, 6.07, 39.15], [-8.96, 2.5, 38.95], [-9.22, 0.59, 38.27], [-9.33, -3.14, 38.11], [-0.29, 4.38, 37.37], [-7.5, 0.54, 37.17], [-5.57, 2.41, 57.41], [-5.54, -1.17, 57.27], [-7.41, -1.24, 56.42], [-3.77, -1.25, 56.34], [-7.06, 4.35, 55.64], [-7.37, 0.56, 55.41], [-9.1, -1.33, 54.83], [-5.31, -1.14, 54.56], [-5.58, 4.26, 53.95], [-5.64, 0.66, 53.66], [-7.29, 4.85, 53.04], [-3.95, 4.45, 52.68], [-5.73, 2.59, 52.33], [-5.49, -0.6, 51.89], [-7.46, -1.22, 51.32], [-3.8, 6.08, 51.01], [-6.81, 4.43, 50.47], [-7.29, 0.47, 49.97], [-9.08, -1.39, 49.77], [-5.05, -1.13, 49.28], [-5.57, 4.22, 48.75], [-5.67, 0.64, 48.43], [-7.27, -2.49, 47.87], [-3.97, 4.45, 47.39], [-5.75, 2.59, 47.2], [-5.49, -0.6, 46.7], [-7.46, -1.22, 46.13], [-3.8, 6.08, 45.82], [-6.81, 4.43, 45.28], [-7.29, 0.47, 44.78], [-9.08, -1.39, 44.58], [-5.06, -1.13, 44.09], [-5.57, 4.22, 43.56], [-5.67, 0.64, 43.24], [-7.27, -2.49, 42.68], [-3.96, 4.46, 42.25], [-5.73, 2.57, 41.91], [-5.52, -0.65, 41.54], [-7.42, -1.22, 40.89], [-3.82, 6.09, 40.65], [-7.01, 4.38, 40.05], [-7.4, 0.52, 39.72], [-9.2, -1.35, 39.11], [-5.41, -1.21, 38.96], [-5.65, 4.3, 38.27], [-5.76, 0.57, 38.11], [-7.42, 4.36, 37.37], [-3.92, 4.26, 37.18]], "largest_force_eV_per_A": 0.05}, "notes_on_the_results": {"warnings": ["Over the whole zone, and with spin–orbit coupling, HSE06 leaves Sb₂Te₃ next to no gap, so it has no band edges to line up.", "HfZrO₄'s bare levels, and so the dipole, are those of its partly filled plane, and may be far from a real surface's. So may the line-up, where the crystals hardly bond."], "why_null": "Values of hse06_gap_eV, bare_ionisation_energy_eV, bare_electron_affinity_eV, valence_offset_eV, conduction_offset_eV, alignment and other_endings that aren't known to be sound are left out."}, "run_times": ["structure search with the learned potential PET-MAD and D3 (219 atoms): 606 s on 16 vCPUs (AMD EPYC).", "r²SCAN+rVV10 potentials and edges of a bulk crystal in our DFT code, 2 runs (5 to 12 atoms): 5 to 9 s each on 16 vCPUs (AMD EPYC).", "HSE06 band edges of a bulk crystal in our DFT code, 2 runs (5 to 12 atoms): 10 to 15 s each on 16 vCPUs (AMD EPYC, Intel Xeon).", "r²SCAN+rVV10 relaxation of a slab in our DFT code, 5 runs (75 to 219 atoms): 103 to 2,437 s each on 16 vCPUs (AMD EPYC, Intel Xeon).", "r²SCAN+rVV10 single point of a slab in our DFT code, 5 runs (75 to 219 atoms): 85 to 986 s each on 16 vCPUs (AMD EPYC).", "HSE06 band edges of Sb₂Te₃, at listed points and over the zone, in our DFT code (5 atoms): 10 s on 16 vCPUs (AMD EPYC).", "HSE06 band edges of Sb₂Te₃ over the zone, without and with spin–orbit coupling, each started from r²SCAN, in our DFT code (5 atoms): 398 s on 16 vCPUs (Intel Xeon).", "HSE06 band edges of HfZrO₄, at listed points and over the zone, in our DFT code (12 atoms): 19 s on 16 vCPUs (AMD EPYC)."]}